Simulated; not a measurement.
{"property": "nucleation of a metal on a surface: a small cluster, flat against heaped", "metal": "Co", "atoms": 2, "substrate": "bare GaN(10-10)", "series": ["Co clusters on bare GaN(10-10), by the number of atoms", "Clusters of 2 atoms on bare GaN(10-10), by the metal", "Clusters of 2 Co atoms, by the substrate"], "slab": "The slab was cut from the bulk crystal, with 4 bilayers and a bare, relaxed back. The lowest 2 are held. Its cell has 96 atoms.", "method": "Plane-wave PAW DFT, with a dipole correction, a 2×2 k-mesh and 0.03 eV of Gaussian smearing, from which the energies are extrapolated to none. r²SCAN+rVV10 (cutoff 510 eV) chose the structures. PBEsol (510 eV) and rev-vdW-DF2 (510 eV) relaxed those again wherever they give a value, with no wider search. All are on r²SCAN+rVV10's lattice. HSE06+D3(BJ) (510 eV) gives single points on r²SCAN+rVV10's structures. In the DFT code each final energy had a search for lower electronic states with collinear spins, which doesn't try every magnetic order. There is no spin–orbit, zero-point or thermal term, and no vibrations were calculated. The free atom is in each method's lowest state, which needn't be the real atom's.", "search": "The learned potentials PET-MAD-S v1.6.0 and PET-OMat-S v1.0.0 (with D3) and a third one relaxed 350 random, grown and altered starts, and any that split or came within 4.3 Å of its periodic image was dropped. r²SCAN+rVV10 at 450 eV on a 1×1 k-mesh shifted off Γ began to relax 13 of their low structures, and went on with 7, of which 1 had the full settings. A potential also chose some of the relaxations' steps, but every structure here ends on DFT's own forces (at most 0.06 eV/Å, or 0.08 in the other relaxed methods). In PBEsol and rev-vdW-DF2 the lone adatom is a lower one, at another site or spin than the one that is printed, from a separate search for its diffusion in the same cell. The clusters had no such search, so that is left out of the agreement on the binding's sign.", "definitions": "A cluster is heaped if an atom sits on top of others, or stands over 1.2 Å above one and clearly further from the slab, so an upright one counts. Any other is called flat, and can be tilted, puckered or even three-dimensional. Either may be a saddle. One under which a bond of the slab has parted counts apart, as reacted. Reactions, alloying and defects weren't searched for. But for their difference, the energies are of the lower of flat and heaped, and a positive binding is a gain.", "known_errors": "This method missed our own marks against measurements. In r²SCAN+rVV10, dimers' binding on metals had a median error of 47% (0.09 eV; always guessing the measured median gives 34%), too strong in 6 of 14, with the right sign in 10 of 11 changes over 0.1 eV. Lone atoms' binding, nearly all on metals, had a median error of 26% (0.53 eV; always guessing the measured median gives 15%), too strong in 21 of 26, with the right sign in 48 of 62 changes over 0.1 eV. Whether the flat cluster of six is the lower gave the observed wetting in 50 of 59 pairs, and wrongly said 'wets' in 9 and 'does not wet' in 0, while guessing that metals alone are wetted gets 50. No nitride, silica or passivated face was among these. A search of twice the effort from another seed, on 25 random pairs of this sort, ended over 0.1 eV lower for 8 of 129 structures and as much higher for 1 (by at most 1.2 eV, or 11% of that one's binding against free atoms). It found 6 forms that the first hadn't, and missed 3. With a denser mesh (and a metal one layer thicker) or a wider sheet, the binding per atom of 12 clusters of four against free atoms moved by at most 0.09 eV (2%). Heaped less flat moved by at most 0.11 eV (10% of its mean size), but for one case whose new search missed the lowest heap, by 2.0 eV.", "doubts": ["Some of these results are doubtful; see the notes after them."], "energies_eV": {"binding per atom, against lone adatoms": {"r²SCAN+rVV10": 0.44, "PBEsol": 0.7, "rev-vdW-DF2": 0.73, "HSE06+D3(BJ)": 0.03}, "binding of the last atom, against a lone adatom": {"r²SCAN+rVV10": 0.88, "PBEsol": 1.39, "rev-vdW-DF2": 1.47, "HSE06+D3(BJ)": 0.05}, "energy per atom over the bulk metal": {"r²SCAN+rVV10": 1.65, "PBEsol": 1.95, "rev-vdW-DF2": 1.68}, "binding per atom, against free atoms": {"r²SCAN+rVV10": 3.24, "PBEsol": 3.87, "rev-vdW-DF2": 3.49, "HSE06+D3(BJ)": 2.4}}, "agreement_on_the_sign": {"binding per atom, against lone adatoms": "too close to tell, as a value is within 0.04 eV of zero"}, "forms_not_found": {"heaped": "Of the heaped structures that r²SCAN+rVV10 followed, 4 became flat."}, "structures_in_r²SCAN+rVV10": {"surface_cell_ang": [[10.85, 0.0], [-4.94, 9.09]], "flat": {"shape": "a line", "raised_atoms": 0, "distances_between_neighbours_ang": [2.11], "each_atom's_nearest_in_the_slab_ang": ["N 1.92", "N 1.92"], "heights_over_the_clean_slab's_highest_atom_but_H_ang": [1.46, 1.46], "largest_move_of_a_slab_atom_but_H_ang": 0.34, "bader_charge_e": 0.52, "atoms'_Hirshfeld_moments_muB": [2.1, 2.1], "moment_of_the_cell_muB": 4.0, "highest_filled_and_lowest_empty_level_on_the_mesh_from_the_vacuum_eV": [-4.92, -3.57], "binding_within_the_cluster_lifted_off_and_frozen_eV": 2.01, "binding_of_that_frozen_cluster_to_the_slab_eV": 4.47, "distance_to_its_periodic_image_ang": 9.0, "atoms_from_its_middle_ang": ["Co 0.93 0.50 0.00", "Co -0.93 -0.50 0.00"], "nearest_slab_atoms_ang": ["N -0.82 -1.79 -1.42", "N 1.95 -0.28 -1.42", "Ga -2.32 1.09 -1.40", "Ga 0.35 2.53 -1.40", "Ga 0.24 -0.45 -2.42", "N -0.66 1.23 -2.48", "Ga -2.58 -2.02 -2.29", "Ga 3.09 1.06 -2.29"]}}, "states_in_HSE06+D3(BJ)": {"flat": {"moment_of_the_cell_muB": 4.0, "highest_filled_and_lowest_empty_level_on_the_mesh_from_the_vacuum_eV": [-4.99, -3.06]}, "clean slab": {"band_edges_from_the_vacuum_on_a_2x2_mesh_through_Gamma_eV": [-6.27, -3.46]}}, "lone_adatom": {"binding_against_the_free_atom_eV": {"r²SCAN+rVV10": 2.8, "PBEsol": 3.18, "rev-vdW-DF2": 2.76, "HSE06+D3(BJ)": 2.38}, "in_r²SCAN+rVV10": {"each_atom's_nearest_in_the_slab_ang": ["N 1.91"], "heights_over_the_clean_slab's_highest_atom_but_H_ang": [1.51], "largest_move_of_a_slab_atom_but_H_ang": 0.38, "bader_charge_e": 0.36, "atoms'_Hirshfeld_moments_muB": [2.7], "moment_of_the_cell_muB": 3.0, "highest_filled_and_lowest_empty_level_on_the_mesh_from_the_vacuum_eV": [-4.85, -3.71]}}, "free_atom's_unpaired_electrons": {"r²SCAN+rVV10": 3.0, "PBEsol": 3.0, "rev-vdW-DF2": 3.0, "HSE06+D3(BJ)": 3.0}, "bulk_metal_cohesive_energy_eV": {"r²SCAN+rVV10": 4.89, "PBEsol": 5.82, "rev-vdW-DF2": 5.17}, "fcc_Co_over_the_hcp_that_is_the_reference_eV": {"r²SCAN+rVV10": -0.04, "PBEsol": 0.02, "rev-vdW-DF2": 0.02}, "clean_slab_in_r²SCAN+rVV10": {"band_edges_from_the_vacuum_on_a_2x2_mesh_through_Gamma_eV": [-5.87, -3.91]}, "notes_on_the_results": {"doubts": ["The lone adatom is only metastable. A separate search found one that stretches or opens a bond of the surface, and is more strongly bound by 0.60 eV in r²SCAN+rVV10 (18% of its binding)."]}, "run_times": ["relaxations with a learned potential, and not DFT, 5 runs (97 to 98 atoms): 1 to 10 s each on one shared H100.", "search for a cluster's structures on the learned potential PET-MAD-S v1.6.0, 2 runs (97 to 98 atoms): 135 to 309 s each on 8 vCPUs (Intel Xeon).", "search for a cluster's structures on the learned potential PET-OMat-S v1.0.0, 2 runs (97 to 98 atoms): 147 to 390 s each on 8 vCPUs (AMD EPYC).", "r²SCAN+rVV10 points of a first look at a cluster, in the DFT code, 8 runs (97 to 98 atoms): 93 to 1,492 s each on 8 vCPUs (AMD EPYC, Intel Xeon).", "r²SCAN+rVV10 points of a first look at a cluster (first steps chosen on PET-MAD-S v1.6.0, corrected to them), in the DFT code, 5 runs (97 to 98 atoms): 109 to 2,620 s each on 8 vCPUs (AMD EPYC, Intel Xeon).", "r²SCAN+rVV10 points of a first look at a cluster (first steps chosen on PET-OMat-S v1.0.0, corrected to them), in the DFT code, 8 runs (97 to 98 atoms): 164 to 944 s each on 8 vCPUs (AMD EPYC, Intel Xeon).", "r²SCAN+rVV10 points that relax a cluster (first steps chosen on PET-MAD-S v1.6.0, corrected to them), in the DFT code (98 atoms): 89 s on 8 vCPUs (AMD EPYC).", "r²SCAN+rVV10 points that relax a cluster, in the DFT code, 3 runs (97 to 98 atoms): 49 to 352 s each on 8 vCPUs (AMD EPYC).", "r²SCAN+rVV10 points that relax a cluster (first steps chosen on PET-OMat-S v1.0.0, corrected to them), in the DFT code, 4 runs (98 atoms): 1,091 to 4,246 s each on 8 vCPUs (AMD EPYC, AMD EPYC 9755).", "r²SCAN+rVV10 points that relax a cluster, with the search for lower states (first steps chosen on PET-MAD-S v1.6.0, corrected to them), in the DFT code (98 atoms): 1,214 s on 16 vCPUs (Intel Xeon).", "PBEsol points that relax a cluster, with the search for lower states (first steps chosen on PET-MAD-S v1.6.0, corrected to them), in the DFT code (98 atoms): 1,029 s on 16 vCPUs (Intel Xeon).", "rev-vdW-DF2 points that relax a cluster, with the search for lower states (first steps chosen on PET-MAD-S v1.6.0, corrected to them), in the DFT code (98 atoms): 690 s on 16 vCPUs (Intel Xeon).", "HSE06+D3(BJ) single point of a cluster on its slab, with the search for lower states, in the DFT code, 2 runs (97 to 98 atoms): 4,887 to 7,060 s each on 32 vCPUs (AMD EPYC 9755).", "r²SCAN+rVV10 single points of a cluster lifted off its slab, with the search for lower states, in the DFT code (2 atoms): 314 s on 8 vCPUs (AMD EPYC 9755).", "r²SCAN+rVV10 relaxation of a clean slab (96 atoms): 117 s on 16 vCPUs (AMD EPYC).", "test of whether clusters break a slab's bonds, on the learned potential PET-MAD-S v1.6.0 (100 atoms): 182 s on 4 vCPUs (AMD EPYC).", "test of whether clusters break a slab's bonds, on the learned potential PET-OMat-S v1.0.0 (100 atoms): 113 s on 4 vCPUs (AMD EPYC).", "drawing of a cluster's random starts, 14 runs (97 to 102 atoms): 2 to 3 s each on 4 vCPUs (AMD EPYC).", "r²SCAN+rVV10 points that relax a cluster, with the search for lower states, in the DFT code (97 atoms): 1,706 s on 16 vCPUs (Intel Xeon).", "PBEsol relaxation of a clean slab, 2 runs (96 atoms): 19 to 77 s each on 16 vCPUs (AMD EPYC).", "PBEsol points that relax a cluster, with the search for lower states, in the DFT code (97 atoms): 280 s on 16 vCPUs (AMD EPYC).", "rev-vdW-DF2 relaxation of a clean slab, 2 runs (96 atoms): 31 to 127 s each on 16 vCPUs (AMD EPYC).", "rev-vdW-DF2 points that relax a cluster, with the search for lower states, in the DFT code (97 atoms): 430 s on 16 vCPUs (AMD EPYC).", "r²SCAN+rVV10 single point of a clean slab, with the search for lower states, in the DFT code (96 atoms): 79 s on 16 vCPUs (AMD EPYC).", "r²SCAN+rVV10 states of a free atom in the DFT code (1 atoms): 152 s on 8 vCPUs (AMD EPYC).", "r²SCAN+rVV10 relaxation of a bulk metal in the DFT code, 2 runs (1 to 2 atoms): 13 to 14 s each on 8 vCPUs (AMD EPYC).", "r²SCAN+rVV10 single point of a clean slab, for its band edges, in the DFT code (96 atoms): 9 s on one H200.", "PBEsol single point of a clean slab, with the search for lower states, in the DFT code (96 atoms): 59 s on 16 vCPUs (AMD EPYC).", "PBEsol states of a free atom in the DFT code (1 atoms): 52 s on 8 vCPUs (AMD EPYC).", "PBEsol relaxation of a bulk metal in the DFT code, 2 runs (1 to 2 atoms): 7 to 13 s each on 8 vCPUs (AMD EPYC).", "rev-vdW-DF2 single point of a clean slab, with the search for lower states, in the DFT code (96 atoms): 70 s on 16 vCPUs (AMD EPYC).", "rev-vdW-DF2 states of a free atom in the DFT code (1 atoms): 67 s on 8 vCPUs (AMD EPYC).", "rev-vdW-DF2 relaxation of a bulk metal in the DFT code, 2 runs (1 to 2 atoms): 10 to 15 s each on 8 vCPUs (AMD EPYC).", "HSE06+D3(BJ) single point of a clean slab, with the search for lower states, in the DFT code (96 atoms): 40 s on one H100.", "HSE06+D3(BJ) states of a free atom in the DFT code (1 atoms): 136 s on 8 vCPUs (AMD EPYC).", "HSE06+D3(BJ) single point of a clean slab, for its band edges, in the DFT code (96 atoms): 11 s on one H100."]}